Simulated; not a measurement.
{"material": "P4/mmm NbRu(101) on Pm-3m KMgF₃(100)", "family": "metals on semiconductors and insulators", "design": {"substrate": "KMgF3", "film": "NbRu", "fit": 1}, "method": "One abrupt interface between two stoichiometric slabs in vacuum, at 0 K, with the film strained to the substrate. Indices are on the axes of each space group's standard setting. Each crystal was relaxed beforehand in r²SCAN+rVV10 in VASP. The learned potential PET-MAD ranked its faces and endings, and with D3 chose the arrangement, and but for magnetic metals and some other magnets set the film's thinning and inner displacements and each slab's far face, which DFT holds as they are. r²SCAN+rVV10 in our DFT code (PAW, 480 eV, dipole correction) relaxed up to 6 Å on each side of the interface, and the same atoms of each slab alone, for up to three pairs of endings. The values are those of the pair with the highest work of separation less the cost of its two cuts, which is the potential's less what the bare slabs gain in DFT. Band edges are those of the unstrained bulk crystals in HSE06, plus any spin–orbit shift from r²SCAN in VASP, lined up by the atoms' potentials in each slab's middle, and followed to the interface along any field there.", "check_against_measurements": {"summary": "The barriers were compared with published measurements on 249 pairs, whatever face was measured and with a pair's two barriers related by its measured gap, and were 0.45 eV off for electrons and 0.53 for holes (root mean square), with the largest misses on wide gaps. Their differences between two substrates under one metal beat predicting none, though for electrons only narrowly without the gaps of over 5 eV, but those between two metals on one substrate didn't: they were 0.44 eV off against 0.38, though 70% of those measured at 0.2 eV or more had the right sign. The works were compared with those of 62 pairs, mostly from liquid drops on ceramics or glass and then raised by 28% (the median by which the solid metals' calculated surface energies exceed their liquids' measured surface tensions), and were 0.76 J/m² too high on average, most of all on nitrides, SiC and diamond, and their differences were worse than predicting none (1.04 against 0.54 J/m²). The dipole is unchecked. Where two metals' barriers were calculated to differ by 0.65 eV or more, the measured difference was typically a third of that, so a ranking of metals is the calculation's, and may not hold in real contacts. The 25 electron barriers that were calculated at 0.6 eV or less, with 1.5 eV or more for holes, were 0.5 eV too low on average. About a fifth of the library was added after this comparison: most of its magnets, ordered alloys and semimetals, every crystal of over 24 atoms, and those with Pr, Nd or a noble gas. Eleven electron barriers with those metals, seven of them Cr's, were then 0.77 eV off, or 0.43 without Cr on BN, which was 2.2 eV too low. Three more were stopped unfinished.", "properties": {"electron barrier": {"bar": "missed, with an error in a change of substrate of 0.63 eV, against a bar of 0.40 and 1.31 for predicting no change", "least_change_taken_as_resolved": "0.65 eV"}, "hole barrier": {"bar": "missed, with an error in a change of substrate of 0.80 eV, against a bar of 0.40 and 1.71 for predicting no change", "least_change_taken_as_resolved": "0.8 eV"}}, "failed": {"a barrier's change between two metals on one substrate": "an error of 0.44 eV, against a bar of 0.40 and 0.38 for predicting no change", "work of separation": "an error in a change of 1.04 J/m², against a bar of 0.45 and 0.54 for predicting no change"}}, "known_limit": "Against measurements of liquid metals on crystals with a gap, this method's works of separation did worse than predicting no change. They are those of ideal, clean faces, and can be many times the measured ones, above all on diamond, SiC and nitrides.", "warnings": ["Nothing tests how far the two crystals would react in time, or whether this interface could be grown. Other faces, endings or oxygen contents can give very different values."], "substrate": {"formula": "KMgF3", "space_group": "Pm-3m", "lattice_lengths_A": [3.95, 3.95, 3.95], "face": "(100)", "cells_in_the_ending": 1, "outer_planes_before_relaxing": "MgF₂, KF at 2.0 Å", "on_the_relaxed_bare_face": "each element's outermost atom lies at a depth of 0.0 Å for F, 0.1 Å for Mg and 2.0 Å for K", "hse06_gap_eV": 9.8, "r2scan_rvv10_gap_without_spin_orbit_coupling_eV": 8.41, "spin_orbit_coupling_included": false, "bare_ionisation_energy_eV": 9.41, "bare_electron_affinity_eV": -0.38}, "film": {"formula": "NbRu", "space_group": "P4/mmm", "lattice_lengths_A": [3.039, 3.039, 3.399], "face": "(101)", "cells_in_the_ending": 1, "outer_planes_before_relaxing": "NbRu, NbRu at 2.3 Å", "on_the_relaxed_bare_face": "each element's outermost atom lies at a depth of 0.0 Å for Nb and 0.3 Å for Ru", "note": "The lattice lengths are the unstrained crystal's, and the bare levels the strained film's.", "bare_work_function_eV": 4.56}, "fit": "6 cells of NbRu(101) on 5 of KMgF₃(100), with [10-1] along [012], in 78.0 Å² and 197 atoms; the film is strained by −3.1% and −3.1% in the plane and +3.6% along its normal", "values": {"electron_barrier_eV": 3.47, "hole_barrier_eV": 6.33, "work_of_separation_J_per_m2": 0.84, "shortest_distance_across_A": 2.19, "interface_dipole_eV": 1.47}, "standard_errors": {}, "definitions": {"electron_barrier_eV": "The substrate's conduction edge less the Fermi level.", "hole_barrier_eV": "The Fermi level less the substrate's valence edge.", "work_of_separation_J_per_m2": "The energy to part the interface into two relaxed slabs, with the film still strained.", "shortest_distance_across_A": "The shortest distance between an atom of the substrate and one of the film.", "interface_dipole_eV": "How far joining raises the film's levels against the substrate's, from where a common vacuum level puts them."}, "search": ["the learned potential PET-MAD, with D3's dispersion, relaxed 32 placings of 2 pairs of endings, and has a work of separation of 1.09 J/m² for this one", "KMgF₃ ends, before relaxing and in one cell of its face, in MgF₂, KF at 2.0 Å", "NbRu ends, before relaxing and in one cell of its face, in NbRu, NbRu at 2.3 Å"], "other_endings": ["in the same DFT with KMgF₃ ending in KF, MgF₂ at 2.0 Å, which ranks 0.31 J/m² behind: electron barrier 3.04 eV, hole barrier 6.75 eV, dipole +3.21 eV and work of separation 0.54 J/m², with a bare ionisation energy of 8.10 eV for KMgF₃ and Nb–F nearest across (its joined cell's furthest atom, of F, moved 0.96 Å; less sure, for the start of a reaction or of mixing)"], "bonding": "shortest distance across 2.19 Å (Nb–F, the film's atom first); contacts within 1.17 times their covalent radii and 0.7 Å of both atoms' shortest: Nb–F 6.4 per nm² at 2.19–2.56 Å, Ru–Mg 6.4 per nm² at 2.90–3.34 Å, Nb–Mg 2.6 per nm² at 3.03–3.13 Å", "structure": {"cell_A": [[3.95, 7.9, 0.0], [-7.9, 3.95, 0.0], [0.0, 0.0, 46.08]], "symbols": "K F Mg F F K F Mg F F K F Mg F F K F Mg F F K F Mg F F K F Mg F F K F Mg F F K F Mg F F K F Mg F F K F Mg F F K F Mg F F K F Mg F F K F Mg F F K F Mg F F K F Mg F F K F Mg F F K F Mg F F K F Mg F F K F Mg F F K F Mg F F K F Mg F F K F Mg F F K F Mg F F K F Mg F F K F Mg F F Nb Ru Nb Ru Nb Ru Nb Ru Nb Ru Nb Ru Nb Ru Nb Ru Nb Ru Nb Ru Nb Ru Nb Ru Nb Ru Nb Ru Nb Ru Nb Ru Nb Ru Nb Ru Nb Ru Nb Ru Nb Ru Nb Ru Nb Ru Nb Ru Nb Ru Nb Ru Nb Ru Nb Ru Nb Ru Nb Ru Nb Ru Nb Ru Nb Ru Nb Ru Nb Ru Nb Ru", "substrate_atoms": 125, "positions_from_the_learned_potential_A": [[-3.95, 3.95, 6.97], [-1.98, 5.93, 6.89], [-1.98, 5.92, 8.87], [-3.95, 5.92, 8.88], [-1.98, 3.95, 8.89], [-3.95, 3.95, 10.87], [-1.98, 5.92, 10.86], [-1.98, 5.92, 12.85], [-3.95, 5.92, 12.85], [-1.98, 3.95, 12.85], [-3.95, 3.95, 14.82], [-1.98, 5.92, 14.82], [-1.98, 5.92, 16.8], [-3.95, 5.92, 16.8], [-1.98, 3.95, 16.8], [-3.95, 3.95, 18.77], [-1.98, 5.92, 18.77], [-1.99, 5.93, 20.71], [-3.97, 5.92, 20.72], [-1.96, 3.94, 20.77], [-3.93, 3.92, 22.66], [-2.1, 5.89, 22.67], [-1.96, 6.0, 24.61], [-4.08, 6.35, 25.05], [-2.09, 4.07, 24.55], [-3.95, 7.9, 6.97], [-1.98, 9.88, 6.89], [-1.98, 9.87, 8.87], [-3.95, 9.87, 8.88], [-1.98, 7.9, 8.89], [-3.95, 7.9, 10.87], [-1.98, 9.87, 10.86], [-1.98, 9.88, 12.85], [-3.95, 9.88, 12.85], [-1.98, 7.9, 12.85], [-3.95, 7.9, 14.82], [-1.98, 9.88, 14.82], [-1.98, 9.88, 16.8], [-3.95, 9.88, 16.8], [-1.98, 7.9, 16.8], [-3.95, 7.9, 18.77], [-1.98, 9.88, 18.77], [-1.97, 9.88, 20.74], [-3.94, 9.87, 20.8], [-1.98, 7.91, 20.78], [-3.99, 7.89, 22.65], [-1.86, 9.97, 22.77], [-2.07, 9.67, 24.7], [-4.01, 9.71, 24.52], [-1.96, 7.86, 24.33], [3.95, 7.9, 6.97], [-5.93, 5.93, 6.89], [-5.93, 5.92, 8.87], [-0.0, 1.97, 8.88], [-5.93, 3.95, 8.89], [3.95, 7.9, 10.87], [-5.93, 5.92, 10.86], [-5.92, 5.92, 12.85], [-0.0, 1.98, 12.85], [-5.92, 3.95, 12.85], [0.0, 0.0, 14.82], [-5.92, 5.92, 14.82], [-5.92, 5.92, 16.8], [-0.0, 1.98, 16.8], [-5.92, 3.95, 16.8], [0.0, 0.0, 18.77], [-5.92, 5.92, 18.77], [-5.92, 5.92, 20.76], [0.01, 1.98, 20.86], [-5.94, 3.96, 20.78], [-3.93, 11.82, 22.71], [-5.74, 5.85, 22.89], [-6.03, 5.81, 24.88], [0.05, 2.03, 24.38], [-5.94, 3.69, 25.05], [-0.0, 3.95, 6.97], [1.97, 5.93, 6.89], [1.97, 5.92, 8.87], [-0.0, 5.92, 8.88], [1.97, 3.95, 8.89], [-0.0, 3.95, 10.87], [1.97, 5.92, 10.86], [1.98, 5.92, 12.85], [0.0, 5.92, 12.85], [1.98, 3.95, 12.85], [-0.0, 3.95, 14.82], [1.98, 5.92, 14.82], [1.98, 5.92, 16.8], [0.0, 5.92, 16.8], [1.98, 3.95, 16.8], [-0.0, 3.95, 18.77], [1.98, 5.92, 18.77], [1.98, 5.93, 20.75], [-0.0, 5.94, 20.77], [1.96, 3.95, 20.82], [-0.0, 4.03, 22.7], [1.95, 5.99, 22.78], [1.97, 6.03, 24.79], [-0.0, 6.08, 24.55], [1.57, 4.06, 25.09], [-0.0, 7.9, 6.97], [-1.98, 1.98, 6.89], [-1.98, 1.97, 8.87], [-0.0, 9.87, 8.88], [1.97, 7.9, 8.89], [-0.0, 7.9, 10.87], [-1.98, 1.97, 10.86], [-1.98, 1.98, 12.85], [-0.0, 9.88, 12.85], [1.98, 7.9, 12.85], [-0.0, 7.9, 14.82], [-1.98, 1.98, 14.82], [-1.98, 1.98, 16.8], [-0.0, 9.88, 16.8], [1.98, 7.9, 16.8], [-0.0, 7.9, 18.77], [-1.98, 1.98, 18.77], [-1.97, 1.97, 20.75], [-3.94, 1.98, 20.74], [2.0, 7.9, 20.76], [0.02, 7.91, 22.64], [-2.08, 1.92, 22.79], [-1.82, 2.16, 24.74], [0.2, 9.63, 25.07], [2.47, 8.0, 25.05], [-2.63, 9.86, 39.19], [-2.29, 7.24, 38.94], [-3.62, 7.88, 36.74], [-1.3, 9.22, 36.97], [-2.86, 9.41, 34.44], [-2.53, 6.78, 34.44], [-4.13, 6.9, 32.19], [-1.84, 8.21, 31.94], [-3.17, 8.84, 29.71], [-2.82, 6.22, 29.78], [-4.06, 6.82, 27.2], [-1.87, 8.18, 27.6], [-4.6, 5.91, 39.19], [-4.27, 3.29, 38.94], [-5.59, 3.93, 36.74], [-3.28, 5.27, 36.97], [-4.84, 5.46, 34.44], [-4.51, 2.83, 34.44], [-2.17, 10.85, 32.18], [-3.81, 4.25, 31.96], [-5.12, 4.92, 29.77], [-0.88, 10.15, 29.72], [-2.2, 10.97, 27.38], [-3.79, 4.25, 27.72], [0.01, 8.54, 39.19], [0.34, 5.92, 38.94], [-0.98, 6.56, 36.74], [1.33, 7.9, 36.97], [-0.23, 8.1, 34.44], [0.1, 5.46, 34.44], [-1.5, 5.59, 32.2], [0.8, 6.88, 31.94], [-0.52, 7.55, 29.76], [-0.2, 4.87, 29.81], [-1.44, 5.48, 27.58], [0.77, 6.82, 27.66], [-1.97, 4.59, 39.19], [-1.63, 1.97, 38.94], [-2.96, 2.61, 36.74], [-0.64, 3.95, 36.97], [-2.2, 4.15, 34.44], [-1.87, 1.51, 34.44], [0.47, 9.52, 32.19], [-1.18, 2.93, 31.97], [-2.53, 3.52, 29.78], [1.77, 8.83, 29.7], [0.35, 9.51, 27.22], [-1.18, 2.91, 27.64], [2.64, 7.23, 39.19], [-4.93, 8.55, 38.94], [1.65, 5.24, 36.74], [-3.93, 10.54, 36.97], [2.4, 6.78, 34.44], [-5.17, 8.1, 34.44], [1.15, 4.26, 32.19], [-4.47, 9.52, 31.94], [2.11, 6.2, 29.7], [-5.46, 7.53, 29.71], [1.17, 4.15, 27.2], [-4.46, 9.52, 27.61], [0.66, 3.28, 39.19], [-6.9, 4.6, 38.94], [-0.32, 1.3, 36.74], [-5.91, 6.59, 36.97], [0.43, 2.83, 34.44], [-7.14, 4.15, 34.44], [3.09, 8.21, 32.18], [-6.45, 5.57, 31.95], [0.11, 2.26, 29.76], [-3.49, 11.48, 29.75], [2.98, 8.19, 27.21], [-6.47, 5.56, 27.69]], "relaxed_positions_A": [[-3.95, 3.95, 6.97], [-1.98, 5.93, 6.89], [-1.98, 5.92, 8.87], [-3.95, 5.92, 8.88], [-1.98, 3.95, 8.89], [-3.95, 3.95, 10.87], [-1.98, 5.92, 10.86], [-1.98, 5.92, 12.85], [-3.95, 5.92, 12.85], [-1.98, 3.95, 12.85], [-3.95, 3.95, 14.82], [-1.98, 5.92, 14.82], [-1.98, 5.92, 16.8], [-3.95, 5.92, 16.8], [-1.98, 3.95, 16.8], [-3.95, 3.95, 18.77], [-1.98, 5.92, 18.77], [-1.99, 5.93, 20.73], [-3.96, 5.93, 20.69], [-1.96, 3.94, 20.74], [-3.94, 3.92, 22.72], [-2.13, 5.89, 22.66], [-1.95, 6.02, 24.59], [-4.07, 6.32, 25.06], [-2.04, 4.08, 24.52], [-3.95, 7.9, 6.97], [-1.98, 9.88, 6.89], [-1.98, 9.87, 8.87], [-3.95, 9.87, 8.88], [-1.98, 7.9, 8.89], [-3.95, 7.9, 10.87], [-1.98, 9.87, 10.86], [-1.98, 9.88, 12.85], [-3.95, 9.88, 12.85], [-1.98, 7.9, 12.85], [-3.95, 7.9, 14.82], [-1.98, 9.88, 14.82], [-1.98, 9.88, 16.8], [-3.95, 9.88, 16.8], [-1.98, 7.9, 16.8], [-3.95, 7.9, 18.77], [-1.98, 9.88, 18.77], [-1.96, 9.88, 20.75], [-3.94, 9.87, 20.77], [-1.98, 7.91, 20.75], [-4.01, 7.88, 22.67], [-1.84, 9.98, 22.74], [-2.08, 9.68, 24.69], [-4.01, 9.74, 24.44], [-1.97, 7.88, 24.28], [3.95, 7.9, 6.97], [-5.93, 5.93, 6.89], [-5.93, 5.92, 8.87], [-0.0, 1.97, 8.88], [-5.93, 3.95, 8.89], [3.95, 7.9, 10.87], [-5.93, 5.92, 10.86], [-5.92, 5.92, 12.85], [0.0, 1.98, 12.85], [-5.92, 3.95, 12.85], [0.0, 0.0, 14.82], [-5.92, 5.92, 14.82], [-5.92, 5.92, 16.8], [0.0, 1.98, 16.8], [-5.92, 3.95, 16.8], [0.0, 0.0, 18.77], [-5.92, 5.92, 18.77], [-5.92, 5.92, 20.79], [0.01, 1.98, 20.83], [-5.94, 3.96, 20.75], [-3.93, 11.81, 22.74], [-5.74, 5.86, 22.85], [-6.03, 5.79, 24.88], [0.06, 2.03, 24.33], [-5.92, 3.72, 24.99], [-0.0, 3.95, 6.97], [1.97, 5.93, 6.89], [1.97, 5.92, 8.87], [-0.0, 5.92, 8.88], [1.97, 3.95, 8.89], [-0.0, 3.95, 10.87], [1.97, 5.92, 10.86], [1.98, 5.92, 12.85], [0.0, 5.92, 12.85], [1.98, 3.95, 12.85], [0.0, 3.95, 14.82], [1.98, 5.92, 14.82], [1.98, 5.92, 16.8], [0.0, 5.92, 16.8], [1.98, 3.95, 16.8], [0.0, 3.95, 18.77], [1.98, 5.92, 18.77], [1.97, 5.94, 20.76], [-0.01, 5.94, 20.75], [1.96, 3.95, 20.79], [0.01, 4.04, 22.73], [1.95, 5.99, 22.75], [1.97, 6.04, 24.8], [0.01, 6.09, 24.48], [1.59, 4.05, 25.09], [-0.0, 7.9, 6.97], [-1.98, 1.98, 6.89], [-1.98, 1.97, 8.87], [-0.0, 9.87, 8.88], [1.97, 7.9, 8.89], [-0.0, 7.9, 10.87], [-1.98, 1.97, 10.86], [-1.98, 1.98, 12.85], [0.0, 9.88, 12.85], [1.98, 7.9, 12.85], [0.0, 7.9, 14.82], [-1.98, 1.98, 14.82], [-1.98, 1.98, 16.8], [0.0, 9.88, 16.8], [1.98, 7.9, 16.8], [0.0, 7.9, 18.77], [-1.98, 1.98, 18.77], [-1.97, 1.98, 20.77], [-3.94, 1.98, 20.71], [2.0, 7.91, 20.74], [0.03, 7.93, 22.66], [-2.09, 1.93, 22.78], [-1.8, 2.17, 24.75], [0.2, 9.66, 25.09], [2.46, 8.01, 25.06], [-2.72, 9.7, 39.23], [-2.38, 7.08, 38.98], [-3.71, 7.72, 36.78], [-1.39, 9.06, 37.01], [-2.95, 9.25, 34.48], [-2.62, 6.62, 34.48], [-4.13, 6.89, 32.21], [-1.85, 8.18, 32.02], [-3.18, 8.8, 29.77], [-2.83, 6.18, 29.84], [-4.06, 6.79, 27.24], [-1.87, 8.15, 27.65], [-4.69, 5.75, 39.23], [-4.36, 3.13, 38.98], [-5.68, 3.77, 36.78], [-3.37, 5.11, 37.01], [-4.93, 5.3, 34.48], [-4.6, 2.67, 34.48], [-2.18, 10.82, 32.2], [-3.81, 4.24, 32.07], [-5.13, 4.88, 29.85], [-0.9, 10.11, 29.79], [-2.23, 10.94, 27.44], [-3.8, 4.22, 27.78], [-0.09, 8.38, 39.23], [0.25, 5.76, 38.98], [-1.07, 6.4, 36.78], [1.24, 7.75, 37.01], [-0.32, 7.94, 34.48], [0.01, 5.3, 34.48], [-1.49, 5.57, 32.21], [0.79, 6.85, 32.02], [-0.52, 7.53, 29.81], [-0.2, 4.83, 29.86], [-1.44, 5.44, 27.63], [0.77, 6.82, 27.69], [-2.06, 4.43, 39.23], [-1.73, 1.81, 38.98], [-3.05, 2.45, 36.78], [-0.73, 3.8, 37.01], [-2.29, 3.99, 34.48], [-1.97, 1.35, 34.48], [0.46, 9.5, 32.22], [-1.18, 2.93, 32.08], [-2.54, 3.48, 29.86], [1.76, 8.79, 29.77], [0.34, 9.5, 27.26], [-1.21, 2.85, 27.71], [2.55, 7.07, 39.23], [-5.02, 8.4, 38.98], [1.56, 5.09, 36.78], [-4.02, 10.38, 37.01], [2.31, 6.62, 34.48], [-5.26, 7.94, 34.48], [1.16, 4.25, 32.21], [-4.47, 9.5, 32.01], [2.09, 6.16, 29.76], [-5.48, 7.48, 29.78], [1.18, 4.12, 27.25], [-4.48, 9.47, 27.67], [0.57, 3.12, 39.23], [-6.99, 4.44, 38.98], [-0.42, 1.14, 36.78], [-6.0, 6.43, 37.01], [0.34, 2.67, 34.48], [-7.23, 3.99, 34.48], [3.08, 8.19, 32.21], [-6.45, 5.55, 32.06], [0.11, 2.22, 29.84], [-3.51, 11.45, 29.8], [2.98, 8.18, 27.27], [-6.45, 5.57, 27.74]], "largest_force_eV_per_A": 0.075}, "run_times": ["structure search with the learned potential PET-MAD and D3 (197 atoms): 521 s on 16 vCPUs (AMD EPYC).", "r²SCAN+rVV10 potentials and edges of a bulk crystal in our DFT code (5 atoms): 4 s on 16 vCPUs (AMD EPYC).", "HSE06 band edges of a bulk crystal in our DFT code (5 atoms): 8 s on 16 vCPUs (Intel Xeon).", "r²SCAN+rVV10 relaxation of a slab in our DFT code, 5 runs (72 to 197 atoms): 75 to 1,588 s each on 16 vCPUs (Intel Xeon).", "r²SCAN+rVV10 single point of a slab in our DFT code, 2 runs (197 atoms): 370 to 562 s each on 60 vCPUs (Intel Xeon).", "r²SCAN+rVV10 single point of a slab in our DFT code, 3 runs (72 to 125 atoms): 143 to 239 s each on 16 vCPUs (Intel Xeon)."]}